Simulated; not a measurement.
{"formula": "Ce2EuSi2S8", "space_group": "Cc", "property": "orbital make-up of the electronic states", "method": {"name": "r²SCAN, with Löwdin's projections of the states", "program": "our DFT code", "known_error": "In our tests on 61 crystals, our DFT code and VASP agreed within 0.05 eV on a centre and 1 point on a share nine times in ten, but another choice of orbitals often changes a share by 10 to 60% of itself, and typically moves a centre by 0.1 eV, or by 0.3 for an early metal's d and 0.7 for a metal's p."}, "notes": ["Our DFT code projects the states on free atoms' orbitals, made orthogonal by Löwdin's method, and our own script averages over energy, so counts and shares are approximate.", "A shell's centre is the mean energy of the middle 80% of its filled states, over all its element's atoms, and its marks are the means around their 10% and 90% points. Its count includes its share of the bonds, so a formally empty shell has one too.", "Energies are from the valence-band top, and states are counted down to −12 eV, or −17 for Ce 5d, Eu 5d, Si 3p and S 3p. A shell may have gaps between its marks, so its centre is a mean and needn't be a level. Weight in a distant band can pull a mark far out, and the centre too.", "The shares of the highest filled and the lowest empty state are means over any states that are degenerate with them. Those within 0.3 eV can differ, since a flatter band nearby can outweigh that state.", "The rest of the states lies in shells that aren't named, such as most elements' outer s, or in no orbital, as between the atoms. Most metals' empty p shells aren't projected on, so their neighbours' counts and shares take in part of that weight.", "The d shells of Ce and Eu are wide enough to take in part of the neighbours' states, so their weight in the filled states can be too high.", "These states are calculated without spin–orbit coupling, which would split Ce 4f and Eu 4f.", "The remaining notes are on the crystal's structure and ground state.", "r²SCAN leaves the 4f electron of trivalent Ce at the Fermi level, which can make an insulator a metal. A partly filled 4f shell has several states in r²SCAN, and a calculation can end in one that is up to 0.1 eV per atom above the lowest. r²SCAN can make the volume of a compound of divalent Eu 5% too small.", "r²SCAN puts europium's filled 4f states too high, so the real gap may be much wider than r²SCAN's.", "r²SCAN can choose the wrong magnetic order, or give one to a crystal that really has none."], "structure": {"cell": {"a": 15.604, "b": 9.088, "c": 10.298, "beta": 119.71}, "sites": [["Ce", "4a", 0, 0.0628, 0], ["Ce", "4a", 0.1561, 0.4056, 0.5034], ["Eu", "4a", 0.3368, 0.0834, 0.0082], ["Si", "4a", 0.0897, 0.2556, 0.7754], ["Si", "4a", 0.4099, 0.2567, 0.7319], ["S", "4a", 0.0549, 0.1585, 0.3091], ["S", "4a", 0.0866, 0.4757, 0.7043], ["S", "4a", 0.1639, 0.1251, 0.6904], ["S", "4a", 0.1648, 0.2532, 0.014], ["S", "4a", 0.3312, 0.2581, 0.4933], ["S", "4a", 0.3324, 0.3955, 0.8039], ["S", "4a", 0.425, 0.0437, 0.8206], ["S", "4a", 0.4466, 0.331, 0.1941]], "relaxed_in": "r²SCAN", "starting_structure": "a guess, made by putting other elements into another crystal's structure, and relaxing or resizing it with learned potentials"}, "values": {"filled_shells": {"Ce 5d": {"electrons_per_atom": 1.6, "centre_eV": null, "lower_mark_eV": null, "upper_mark_eV": -2.8}, "Ce 4f": {"electrons_per_atom": 1.2, "centre_eV": -1.04, "lower_mark_eV": -3.1, "upper_mark_eV": -0.8}, "Eu 5d": {"electrons_per_atom": 1.2, "centre_eV": null, "lower_mark_eV": null, "upper_mark_eV": -2.7}, "Eu 4f": {"electrons_per_atom": 6.9, "centre_eV": -0.08, "lower_mark_eV": -0.1, "upper_mark_eV": 0.0}, "Si 3p": {"electrons_per_atom": 2.2, "centre_eV": null, "lower_mark_eV": null, "upper_mark_eV": -5.1}, "S 3p": {"electrons_per_atom": 4.6, "centre_eV": -4.09, "lower_mark_eV": -6.5, "upper_mark_eV": -2.6}}, "shares_within_0.3_eV_of_the_valence_band_top_percent": {"Eu 4f": 98, "Ce 4f": 1, "S 3p": 1}, "shares_within_0.3_eV_of_the_conduction_band_bottom_percent": {"Ce 4f": 95, "S 3p": 1, "Ce 5d": 1, "Eu 4f": 1, "the rest": 1}, "shares_of_the_highest_filled_state_percent": {"Eu 4f": 95, "S 3p": 2, "Ce 4f": 2, "Eu 5d": 1, "the rest": 1}, "shares_of_the_lowest_empty_state_percent": {"Ce 4f": 96, "Eu 4f": 1, "S 3p": 1, "Ce 5d": 1, "the rest": 1}, "other_spins_edge_below_the_valence_band_top_eV": 2.19, "other_spins_edge_above_the_conduction_band_bottom_eV": 0.81, "top_and_bottom_have_opposite_spins": false}, "ground_state": {"method": "r²SCAN", "program": "our DFT code", "energy_above_hull_meV_per_atom": 0, "magnetic_order": "ferromagnetic"}, "notes_on_the_results": {"notes": ["Part of Ce 5d lies far down, among the s bands, which pull its lower mark down to −13.5 eV, and can pull its centre too, which comes out at −5.21 eV, so neither is given as a value.", "Part of Eu 5d lies far down, among the s bands, which pull its lower mark down to −14.4 eV, and can pull its centre too, which comes out at −5.95 eV, so neither is given as a value.", "Part of Si 3p lies far down, among the s bands, which pull its lower mark down to −14.1 eV, and can pull its centre too, which comes out at −8.54 eV, so neither is given as a value."]}, "run_times": {"this_property": ["Our DFT code, r²SCAN single point with density of states, with its SCF unconverged (26 atoms, 4×4×4 k-mesh, 448-point k-mesh for the density of states, spin-polarised): 14 min on 16 vCPUs (Intel Xeon).", "Our DFT code, r²SCAN single point with density of states (26 atoms, 4×4×4 k-mesh, 448-point k-mesh for the density of states, spin-polarised): 12 min on 32 vCPUs (Intel Xeon).", "Together these used 10 vCPU-hours."]}}